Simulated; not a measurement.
{"series": "Diffusion of Nb in place of Al, with one Al vacancy, along grain boundaries of CuAl2 (θ phase)", "what_changes": "the boundary", "about": "These values are gathered from the members' own records, and the series may have further members that aren't given here. A pair of members is compared in the methods that have both. The methods disagree on it if two put it in opposite orders, each by more than any stated margin, and it's otherwise too close to tell if one is within that margin. Signs are counted likewise. A percentage is null where the mean size is within the margin. Agreement between methods doesn't show that they're right.", "quantities": [{"quantity": "migration barrier in the easiest direction, in eV", "methods_and_checks": ["r²SCAN forms and saddles in the DFT code, from a learned potential's search, with the other methods as single points on those structures, scaled to their own lattices. They're at 0 K, with one defect in a small periodic cell. Each migration barrier counts from the lowest state in its own cell, so a boundary that binds the mover can have a higher one than the crystal and still carry more. A migration barrier leaves out the cost of forming the defect. Antisites weren't sought beside a guest, while one of the host's own defects stands for any small group that was found with that atom less or more. Too few measurements could be compared to pass or fail our migration barriers in conducting compounds. The mean error of r²SCAN was 1.56 eV for 3 loosely measured activation energies of guests in films of TiN (205% of their size, with all of ours too high). Such measurements disagree widely, and a film may have open gaps between its grains."], "members": [{"member": "(112)[1-10] symmetric tilt boundary", "note": "At the boundary a lone Al vacancy's lowest form has antisites in r²SCAN. Those weren't sought systematically beside the guest, so the pair may be only metastable, and its values don't compare with that vacancy's.", "r²SCAN": 1.9, "PBEsol": 1.81, "RPBE": 1.69}, {"member": "Σ5 (310)[001] symmetric tilt boundary", "r²SCAN": 1.87, "PBEsol": 1.68, "RPBE": 1.64}, {"member": "(211) twin boundary", "note": "At the boundary a lone Al vacancy's lowest form has antisites in r²SCAN. Those weren't sought systematically beside the guest, so the pair may be only metastable, and its values don't compare with that vacancy's.", "r²SCAN": 1.42, "PBEsol": 1.36, "RPBE": 1.25}], "agreement": {"margin": 0.05, "all methods": {"on_each_member's_sign": {"agree": 3, "disagree": 0}, "on_each_pair's_order": {"agree": 2, "disagree": 0, "too_close_to_tell": 1}}, "PBEsol against r²SCAN": {"on_each_member's_sign": {"agree": 3, "disagree": 0}, "on_each_pair's_order": {"agree": 2, "disagree": 0, "too_close_to_tell": 1}, "mean_difference": -0.113, "mean_absolute_difference_as_percent_of_the_mean_size": 6.6, "mean_absolute_difference_in_changes_between_members_as_percent_of_their_mean_size": 27.1}, "RPBE against r²SCAN": {"on_each_member's_sign": {"agree": 3, "disagree": 0}, "on_each_pair's_order": {"agree": 2, "disagree": 0, "too_close_to_tell": 1}, "mean_difference": -0.203, "mean_absolute_difference_as_percent_of_the_mean_size": 11.8, "mean_absolute_difference_in_changes_between_members_as_percent_of_their_mean_size": 12.5}}}, {"quantity": "segregation energy of the lowest state, in eV (negative where it's bound)", "methods_and_checks": ["r²SCAN forms and saddles in the DFT code, from a learned potential's search, with the other methods as single points on those structures, scaled to their own lattices. They're at 0 K, with one defect in a small periodic cell. Each migration barrier counts from the lowest state in its own cell, so a boundary that binds the mover can have a higher one than the crystal and still carry more. A migration barrier leaves out the cost of forming the defect. Antisites weren't sought beside a guest, while one of the host's own defects stands for any small group that was found with that atom less or more. Too few measurements could be compared to pass or fail our migration barriers in conducting compounds. The mean error of r²SCAN was 1.56 eV for 3 loosely measured activation energies of guests in films of TiN (205% of their size, with all of ours too high). Such measurements disagree widely, and a film may have open gaps between its grains. "], "members": [{"member": "(112)[1-10] symmetric tilt boundary", "note": "At the boundary a lone Al vacancy's lowest form has antisites in r²SCAN. Those weren't sought systematically beside the guest, so the pair may be only metastable, and its values don't compare with that vacancy's.", "r²SCAN": -0.51, "PBEsol": -0.59, "RPBE": -0.58}, {"member": "Σ5 (310)[001] symmetric tilt boundary", "r²SCAN": -0.49, "PBEsol": -0.51, "RPBE": -0.55}, {"member": "(211) twin boundary", "note": "At the boundary a lone Al vacancy's lowest form has antisites in r²SCAN. Those weren't sought systematically beside the guest, so the pair may be only metastable, and its values don't compare with that vacancy's.", "r²SCAN": -0.25, "PBEsol": -0.32, "RPBE": -0.33}], "agreement": {"margin": 0.05, "all methods": {"on_each_member's_sign": {"agree": 3, "disagree": 0}, "on_each_pair's_order": {"agree": 2, "disagree": 0, "too_close_to_tell": 1}}, "PBEsol against r²SCAN": {"on_each_member's_sign": {"agree": 3, "disagree": 0}, "on_each_pair's_order": {"agree": 2, "disagree": 0, "too_close_to_tell": 1}, "mean_difference": -0.0567, "mean_absolute_difference_as_percent_of_the_mean_size": 13.6, "mean_absolute_difference_in_changes_between_members_as_percent_of_their_mean_size": 23.1}, "RPBE against r²SCAN": {"on_each_member's_sign": {"agree": 3, "disagree": 0}, "on_each_pair's_order": {"agree": 2, "disagree": 0, "too_close_to_tell": 1}, "mean_difference": -0.07, "mean_absolute_difference_as_percent_of_the_mean_size": 16.8, "mean_absolute_difference_in_changes_between_members_as_percent_of_their_mean_size": 7.7}}}, {"quantity": "migration barrier in the easiest direction less the perfect crystal's, in eV", "methods_and_checks": ["r²SCAN forms and saddles in the DFT code, from a learned potential's search, with the other methods as single points on those structures, scaled to their own lattices. They're at 0 K, with one defect in a small periodic cell. Each migration barrier counts from the lowest state in its own cell, so a boundary that binds the mover can have a higher one than the crystal and still carry more. A migration barrier leaves out the cost of forming the defect. Antisites weren't sought beside a guest, while one of the host's own defects stands for any small group that was found with that atom less or more. Too few measurements could be compared to pass or fail our migration barriers in conducting compounds. The mean error of r²SCAN was 1.56 eV for 3 loosely measured activation energies of guests in films of TiN (205% of their size, with all of ours too high). Such measurements disagree widely, and a film may have open gaps between its grains."], "members": [{"member": "(112)[1-10] symmetric tilt boundary", "note": "At the boundary a lone Al vacancy's lowest form has antisites in r²SCAN. Those weren't sought systematically beside the guest, so the pair may be only metastable, and its values don't compare with that vacancy's.", "r²SCAN": 0.13, "PBEsol": 0.23, "RPBE": 0.21}, {"member": "Σ5 (310)[001] symmetric tilt boundary", "r²SCAN": 0.1, "PBEsol": 0.1, "RPBE": 0.17}, {"member": "(211) twin boundary", "note": "At the boundary a lone Al vacancy's lowest form has antisites in r²SCAN. Those weren't sought systematically beside the guest, so the pair may be only metastable, and its values don't compare with that vacancy's.", "r²SCAN": -0.35, "PBEsol": -0.23, "RPBE": -0.23}], "agreement": {"margin": 0.05, "all methods": {"on_each_member's_sign": {"agree": 3, "disagree": 0}, "on_each_pair's_order": {"agree": 2, "disagree": 0, "too_close_to_tell": 1}}, "PBEsol against r²SCAN": {"on_each_member's_sign": {"agree": 3, "disagree": 0}, "on_each_pair's_order": {"agree": 2, "disagree": 0, "too_close_to_tell": 1}, "mean_difference": 0.0733, "mean_absolute_difference_as_percent_of_the_mean_size": 37.9, "mean_absolute_difference_in_changes_between_members_as_percent_of_their_mean_size": 25.0}, "RPBE against r²SCAN": {"on_each_member's_sign": {"agree": 3, "disagree": 0}, "on_each_pair's_order": {"agree": 2, "disagree": 0, "too_close_to_tell": 1}, "mean_difference": 0.09, "mean_absolute_difference_as_percent_of_the_mean_size": 46.6, "mean_absolute_difference_in_changes_between_members_as_percent_of_their_mean_size": 10.4}}}, {"quantity": "activation energy of that mover's dilute flux in the easiest direction less the perfect crystal's, in eV (with the segregation energy counted)", "methods_and_checks": ["r²SCAN forms and saddles in the DFT code, from a learned potential's search, with the other methods as single points on those structures, scaled to their own lattices. They're at 0 K, with one defect in a small periodic cell. Each migration barrier counts from the lowest state in its own cell, so a boundary that binds the mover can have a higher one than the crystal and still carry more. A migration barrier leaves out the cost of forming the defect. Antisites weren't sought beside a guest, while one of the host's own defects stands for any small group that was found with that atom less or more. Too few measurements could be compared to pass or fail our migration barriers in conducting compounds. The mean error of r²SCAN was 1.56 eV for 3 loosely measured activation energies of guests in films of TiN (205% of their size, with all of ours too high). Such measurements disagree widely, and a film may have open gaps between its grains. "], "members": [{"member": "(112)[1-10] symmetric tilt boundary", "note": "At the boundary a lone Al vacancy's lowest form has antisites in r²SCAN. Those weren't sought systematically beside the guest, so the pair may be only metastable, and its values don't compare with that vacancy's.", "r²SCAN": -0.38, "PBEsol": -0.36, "RPBE": -0.36}, {"member": "Σ5 (310)[001] symmetric tilt boundary", "r²SCAN": -0.38, "PBEsol": -0.41, "RPBE": -0.38}, {"member": "(211) twin boundary", "note": "At the boundary a lone Al vacancy's lowest form has antisites in r²SCAN. Those weren't sought systematically beside the guest, so the pair may be only metastable, and its values don't compare with that vacancy's.", "r²SCAN": -0.6, "PBEsol": -0.56, "RPBE": -0.56}], "agreement": {"margin": 0.05, "all methods": {"on_each_member's_sign": {"agree": 3, "disagree": 0}, "on_each_pair's_order": {"agree": 2, "disagree": 0, "too_close_to_tell": 1}}, "PBEsol against r²SCAN": {"on_each_member's_sign": {"agree": 3, "disagree": 0}, "on_each_pair's_order": {"agree": 2, "disagree": 0, "too_close_to_tell": 1}, "mean_difference": 0.01, "mean_absolute_difference_as_percent_of_the_mean_size": 6.6, "mean_absolute_difference_in_changes_between_members_as_percent_of_their_mean_size": 31.8}, "RPBE against r²SCAN": {"on_each_member's_sign": {"agree": 3, "disagree": 0}, "on_each_pair's_order": {"agree": 2, "disagree": 0, "too_close_to_tell": 1}, "mean_difference": 0.02, "mean_absolute_difference_as_percent_of_the_mean_size": 4.4, "mean_absolute_difference_in_changes_between_members_as_percent_of_their_mean_size": 18.2}}}]}